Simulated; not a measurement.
{"formula": "Fr2GdAgCl6", "space_group": "Fm-3m", "property": "magnetocrystalline anisotropy and orbital moments", "method": {"name": "r²SCAN with spin–orbit coupling, by second variation with a local stand-in for r²SCAN's exchange–correlation kernel in the spins' response", "program": "dft", "known_error": "We haven't tested its orbital moments against measurements."}, "notes": ["These values belong to the calculated collinear order, which may well not be the real one, and another order would have others.", "The crystal and its order are cubic, so to second order in the coupling no direction is favoured. The fourth-order constant that is left isn't calculated.", "Orbital moments are means over a site's atoms, within atomic spheres, in second variation, and positive where parallel to the atom's spin.", "The finest k-mesh has 27 points, with 170 empty bands and a smearing of 0.05 eV.", "The remaining notes are on the crystal's structure and ground state.", "Nearly all the compounds of Fr from which the hull is built are copies of like elements' compounds, so a missing competing phase is likelier than usual.", "The gap of a halide in r²SCAN+rVV10 is typically 25 to 35% too narrow, by our tests.", "With spin–orbit coupling a gap in r²SCAN+rVV10 is usually too narrow, so it needn't be nearer the real one than the gap without.", "r²SCAN+rVV10 can choose the wrong magnetic order, or give one to a crystal that really has none."], "caution": "The crystal's structure or ground state is in some doubt; see the notes after the results.", "values": {"anisotropy_constant_MJ_per_m3": null, "spin_magnetisation_T": 0.26, "orbital_moments_μB": {"spins along a": {"Gd": 0.014}}}, "structure": {"cell": {"a": 10.72}, "sites": [["Fr", "8c", 0.25, 0.25, 0.25], ["Ag", "4a", 0, 0, 0], ["Gd", "4b", 0.5, 0.5, 0.5], ["Cl", "24e", 0.2526, 0, 0]], "relaxed_in": "r²SCAN+rVV10", "starting_structure": "a guess, made by putting other elements into another crystal's structure, with its cell estimated from like compounds, by learned potentials and a fit to DFT's volumes"}, "ground_state": {"method": "r²SCAN+rVV10", "program": "dft", "energy_above_hull_meV_per_atom": 0, "magnetic_order": "ferromagnetic", "kind_of_order_is_decided_in_this_method": false}, "notes_on_the_results": {"notes": ["Spin–orbit coupling is added to the collinear state by second variation. In r²SCAN the spin moments within atomic spheres are Gd 6.94 μB. Without spin–orbit coupling, and on a rough k-mesh, the gap is about 3.3 eV.", "The remaining notes are on the crystal's structure and ground state.", "The magnetic order is undecided, since the lowest states are too close to rank with confidence. The spins lie 7.6 Å or more apart and hardly couple, so they would be paramagnetic at all but the lowest temperatures."]}, "run_times": {"this_property": ["r²SCAN single point with force-theorem magnetic anisotropy (10 atoms, 3×3×3 k-mesh, spin-polarised): 54 s on 4 vCPUs (Intel Xeon)."]}}